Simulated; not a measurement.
{"material": "Imma NiFe₂O₄(100) [spinel (110)] on Fd-3m CoAl₂O₄(110)", "family": "junctions of semiconductors and insulators", "design": {"substrate": "CoAl2O4", "film": "NiFe2O4", "fit": 1}, "method": "One abrupt interface between two stoichiometric slabs in vacuum, at 0 K, with the film strained to the substrate. Indices are on the axes of each space group's standard setting. Each crystal was relaxed beforehand in r²SCAN+rVV10 in VASP. The learned potential PET-MAD ranked its faces and endings, and with D3 chose the arrangement, and but for magnetic metals and some other magnets set the film's thinning and inner displacements and each slab's far face, which DFT holds as they are. r²SCAN+rVV10 in our DFT code (PAW, 480 eV, dipole correction) relaxed up to 6 Å on each side of the interface, and the same atoms of each slab alone, for up to three pairs of endings. The values are those of the pair with the highest work of separation less the cost of its two cuts, which is the potential's less what the bare slabs gain in DFT. Band edges are those of the unstrained bulk crystals in HSE06, plus any spin–orbit shift from r²SCAN in VASP, lined up by the atoms' potentials in each slab's middle, and followed to the interface along any field there.", "check_against_measurements": {"summary": "The valence offsets were compared with published measurements on 103 pairs, whatever face was measured, and the conduction offsets on 40, many of them derived from measured gaps. They were 0.91 and 0.93 eV off (root mean square). Half of the valence offsets were within 0.38 eV, but 19 missed by over 1 eV, and the worst by 3.9 eV. Sorted afterwards, those with a face that is said to be made neutral by a partly filled plane, or with a warning of a field, did no better than predicting no change, and those with a gap of over 6 eV were about 1.2 eV off. The work and the dipole are unchecked. About a fifth of the library was added after this comparison: most of its magnets, ordered alloys and semimetals, every crystal of over 24 atoms, and those with Pr, Nd or a noble gas.", "properties": {"valence offset": {"bar": "missed, with a mean error in a change of 0.92 eV, against a bar of 0.35 and 1.76 for predicting no change", "least_change_taken_as_resolved": "0.95 eV"}, "conduction offset": {"bar": "missed, with a mean error in a change of 0.70 eV, against a bar of 0.35 and 1.42 for predicting no change", "least_change_taken_as_resolved": "0.95 eV"}}}, "known_limit": "Our DFT code often warns that a k-mesh, which is shifted off Γ, lacks the crystal's symmetry. For 107 bulk crystals with that warning, the HSE06 gaps were within 0.1 eV of VASP's. Its effect on the slabs is untested.", "warnings": ["HSE06 can miss a magnet's gap by over 1 eV. It makes those of iron(III)'s and chromium(III)'s oxides too wide, and those of manganese(II)'s compounds too narrow.", "Only one relative direction of the two magnets' spins was tried.", "NiFe₂O₄ is an ordered cell, which stands for a crystal whose mixed atoms are usually disordered.", "Nothing tests how far the two crystals would react in time, or whether this interface could be grown. Other faces, endings or oxygen contents can give very different values."], "caution": "Some of these results are doubtful; see the notes after them.", "substrate": {"formula": "CoAl2O4", "space_group": "Fd-3m", "lattice_lengths_A": [8.068, 8.068, 8.068], "face": "(110)", "cells_in_the_ending": 1, "outer_planes_before_relaxing": "AlO, O at 0.3 Å, Co₂Al₂O₄ at 1.6 Å, Al₂O₂ at 2.9 Å (the cut goes through a plane of Al₂O₂, and leaves it partly filled, with AlO)", "on_the_relaxed_bare_face": "each element's outermost atom lies at a depth of 0.0 Å for O, 0.5 Å for Al and 1.4 Å for Co", "space_group_note": "The group is that without the spins. The cell was relaxed in a magnetic order of lower symmetry.", "hse06_gap_eV": 5.09, "r2scan_rvv10_gap_without_spin_orbit_coupling_eV": 2.26, "spin_orbit_coupling_included": false, "bare_ionisation_energy_eV": 7.23, "bare_electron_affinity_eV": 2.14}, "film": {"formula": "NiFe2O4", "space_group": "Imma", "lattice_lengths_A": [5.864, 5.865, 8.24], "face": "(100)", "cells_in_the_ending": 1, "outer_planes_before_relaxing": "FeO₂, Ni₂Fe₂O₄ at 1.5 Å, Fe₂O₄ at 3.0 Å (the cut goes through a plane of Fe₂O₄, and leaves it partly filled, with FeO₂)", "on_the_relaxed_bare_face": "each element's outermost atom lies at a depth of 0.0 Å for O, 0.2 Å for Fe and 1.6 Å for Ni", "note": "The lattice lengths are the unstrained crystal's, and the bare levels the strained film's.", "hse06_gap_eV": 2.51, "r2scan_rvv10_gap_without_spin_orbit_coupling_eV": 0.65, "spin_orbit_coupling_included": false, "bare_ionisation_energy_eV": 6.87, "bare_electron_affinity_eV": 4.36}, "fit": "1 cell of NiFe₂O₄(100) on 1 of CoAl₂O₄(110), with [010] along [1-10], in 46.0 Å² and 210 atoms; the film is strained by −2.1% and −2.7% in the plane and +2.3% along its normal", "values": {"valence_offset_eV": 0.0, "conduction_offset_eV": -2.57, "work_of_separation_J_per_m2": 4.26, "shortest_distance_across_A": 1.88, "interface_dipole_eV": -0.36, "alignment": "between types I and II, as the two valence edges are nearly level"}, "standard_errors": {"valence_offset_eV": 0.06, "conduction_offset_eV": 0.06, "interface_dipole_eV": 0.06}, "definitions": {"valence_offset_eV": "The film's valence edge less the substrate's.", "conduction_offset_eV": "The film's conduction edge less the substrate's.", "work_of_separation_J_per_m2": "The energy to part the interface into two relaxed slabs, with the film still strained.", "shortest_distance_across_A": "The shortest distance between an atom of the substrate and one of the film.", "interface_dipole_eV": "How far joining raises the film's levels against the substrate's, from where a common vacuum level puts them.", "standard_errors": "Rough allowances for tied endings, a field in a slab, charge in r²SCAN's bands or a semimetal's gap on the k-mesh. They aren't statistical, and leave out the method's own error."}, "search": ["the learned potential PET-MAD, with D3's dispersion, relaxed 32 placings, and has a work of separation of 4.49 J/m² for this one", "CoAl₂O₄ ends, before relaxing and in one cell of its face, in AlO, O at 0.3 Å, Co₂Al₂O₄ at 1.6 Å, Al₂O₂ at 2.9 Å (the cut goes through a plane of Al₂O₂, and leaves it partly filled, with AlO)", "NiFe₂O₄ ends, before relaxing and in one cell of its face, in FeO₂, Ni₂Fe₂O₄ at 1.5 Å, Fe₂O₄ at 3.0 Å (the cut goes through a plane of Fe₂O₄, and leaves it partly filled, with FeO₂)", "NiFe₂O₄'s indices are on its ordered cell's axes, and its (100) is the (110) face of its parent spinel", "the potential has no spin, and was given Zn in place of Co, Mg in place of Ni and Ga in place of Fe"], "other_endings": [], "bonding": "shortest distance across 1.88 Å (O–Co, the film's atom first); contacts within 1.17 times their covalent radii and 0.7 Å of both atoms' shortest: O–Co 2.2 per nm² at 1.88 Å, O–Al 8.7 per nm² at 1.93 Å, Fe–O 6.5 per nm² at 1.94–2.03 Å, Ni–O 4.3 per nm² at 1.99 Å", "magnetism": ["bulk CoAl₂O₄ is antiferromagnetic, with 2.6 µB on Co, which came lowest from 2 collinear starts in VASP's r²SCAN before it was relaxed, by 16 meV for each magnetic atom; longer and non-collinear orders weren't tried, and the real crystal's may differ", "in our DFT code's spheres, which differ from VASP's, its magnetic atoms nearest the interface have 2.3 to 2.4 µB on Co, against 2.4 µB on Co at the bare face; inside the slab they have 2.4 µB on Co", "CoAl₂O₄'s cells are counted as magnetic ones, and its slab's moments needn't cancel", "bulk NiFe₂O₄ is ferrimagnetic, with 1.5 µB on Ni, 4.0 µB on Fe and 3.8 µB on Fe (opposed) and 2.0 µB for each formula unit, which came lowest from 7 collinear starts in VASP's r²SCAN before it was relaxed, by 57 meV for each magnetic atom; longer and non-collinear orders weren't tried, and the real crystal's may differ", "in our DFT code's spheres, which differ from VASP's, its magnetic atoms nearest the interface have 3.7 µB on Fe, against 3.4 µB on Fe at the bare face; inside the slab they have 3.5 to 3.7 µB on Fe and 1.5 µB on Ni", "with spins started as in the bulk, the joined cell has 32.0 µB, and its parts 32.0"], "moments_of_the_structures_atoms_bohr_magnetons": [0.06, 0.0, -0.01, 2.43, -2.33, 0.0, 0.0, -0.06, 0.06, 0.06, -0.06, -0.05, 0.04, 0.0, -0.0, 0.04, -0.06, 2.42, -2.4, -0.0, -0.0, -0.06, 0.06, 0.06, -0.06, -0.06, 0.05, 0.0, -0.0, 0.06, -0.06, 2.42, -2.42, 0.0, 0.0, -0.06, 0.06, 0.06, -0.06, -0.06, 0.06, -0.0, -0.0, 0.06, -0.06, 2.42, -2.42, 0.0, 0.0, -0.06, 0.06, 0.06, -0.06, -0.06, 0.06, 0.0, -0.0, 0.06, -0.06, 2.42, -2.42, 0.0, 0.0, -0.06, 0.06, 0.06, -0.06, -0.06, 0.06, 0.0, 0.0, 0.06, -0.06, 2.42, -2.42, 0.0, 0.0, -0.06, 0.06, 0.06, -0.06, -0.05, 0.06, 0.0, 0.0, 0.05, -0.06, 2.44, -2.34, -0.0, -0.0, -0.05, 0.15, 0.15, -0.05, -0.1, -0.0, 0.17, 0.06, 3.33, 0.26, 1.52, 1.52, -3.22, -3.46, 0.03, 0.06, 0.03, 0.06, 0.05, 0.12, 3.65, 3.68, -0.01, 0.11, 1.53, 1.53, -3.49, -3.49, 0.1, 0.04, 0.1, 0.04, 0.05, 0.06, 3.7, 3.7, 0.07, 0.05, 1.54, 1.54, -3.49, -3.49, 0.08, 0.09, 0.08, 0.09, 0.06, 0.06, 3.71, 3.71, 0.06, 0.06, 1.54, 1.54, -3.49, -3.49, 0.09, 0.09, 0.09, 0.09, 0.06, 0.06, 3.71, 3.71, 0.06, 0.06, 1.54, 1.54, -3.49, -3.49, 0.09, 0.09, 0.09, 0.09, 0.06, 0.06, 3.71, 3.71, 0.06, 0.06, 1.54, 1.54, -3.49, -3.49, 0.09, 0.09, 0.09, 0.09, 0.07, 0.07, 3.71, 3.71, 0.06, 0.06, 1.53, 1.53, -3.49, -3.49, 0.09, 0.08, 0.09, 0.08, 0.03, 0.03, 3.76, 3.76, 0.04, 0.05, 1.55, 1.55, -3.52, -3.58, -0.01, 0.07, -0.01, 0.07, 0.21, 3.72, -0.06], "structure": {"cell_A": [[5.705, 0.0, 0.0], [0.0, 8.068, 0.0], [0.0, 0.0, 57.6]], "symbols": "O Al O Co Co Al Al O O O O O O Al Al O O Co Co Al Al O O O O O O Al Al O O Co Co Al Al O O O O O O Al Al O O Co Co Al Al O O O O O O Al Al O O Co Co Al Al O O O O O O Al Al O O Co Co Al Al O O O O O O Al Al O O Co Co Al Al O O O O O Al O O Fe O Ni Ni Fe Fe O O O O O O Fe Fe O O Ni Ni Fe Fe O O O O O O Fe Fe O O Ni Ni Fe Fe O O O O O O Fe Fe O O Ni Ni Fe Fe O O O O O O Fe Fe O O Ni Ni Fe Fe O O O O O O Fe Fe O O Ni Ni Fe Fe O O O O O O Fe Fe O O Ni Ni Fe Fe O O O O O O Fe Fe O O Ni Ni Fe Fe O O O O O Fe O", "substrate_atoms": 98, "positions_from_the_learned_potential_A": [[2.86, 3.46, 6.68], [2.85, 5.05, 7.21], [2.85, 6.87, 7.16], [2.85, 2.07, 7.98], [5.7, 4.15, 8.57], [1.57, 7.18, 8.5], [4.14, 7.18, 8.51], [4.18, 5.24, 8.44], [4.33, 0.87, 8.43], [1.37, 0.87, 8.43], [1.53, 5.24, 8.44], [2.85, 6.91, 9.78], [0.0, 7.14, 9.49], [0.0, 1.06, 9.63], [2.85, 5.02, 9.9], [2.85, 3.17, 9.94], [5.7, 2.91, 9.94], [0.0, 6.1, 11.21], [2.85, 0.09, 11.28], [4.26, 2.99, 11.21], [1.44, 2.99, 11.21], [1.24, 1.12, 11.22], [1.56, 4.93, 11.24], [4.14, 4.93, 11.25], [4.46, 1.12, 11.22], [0.0, 2.91, 12.48], [2.85, 3.14, 12.48], [2.85, 5.04, 12.64], [0.0, 1.01, 12.64], [0.0, 7.18, 12.81], [2.85, 6.94, 12.81], [2.85, 2.02, 14.07], [0.0, 4.03, 14.07], [1.43, 7.06, 14.07], [4.28, 7.06, 14.07], [4.12, 5.16, 14.07], [4.44, 0.89, 14.07], [1.26, 0.89, 14.07], [1.59, 5.16, 14.07], [2.85, 6.94, 15.33], [0.0, 7.18, 15.33], [0.0, 1.01, 15.5], [2.85, 5.04, 15.5], [2.85, 3.14, 15.66], [0.0, 2.91, 15.66], [0.0, 6.05, 16.92], [2.85, 8.07, 16.92], [4.28, 3.03, 16.92], [1.43, 3.03, 16.92], [1.26, 1.12, 16.92], [1.59, 4.93, 16.92], [4.12, 4.93, 16.92], [4.44, 1.12, 16.92], [0.0, 2.91, 18.18], [2.85, 3.14, 18.18], [2.85, 5.04, 18.35], [0.0, 1.01, 18.35], [0.0, 7.18, 18.51], [2.85, 6.94, 18.51], [2.85, 2.02, 19.77], [0.0, 4.03, 19.77], [1.43, 7.06, 19.77], [4.28, 7.06, 19.77], [4.12, 5.16, 19.77], [4.44, 0.89, 19.77], [1.26, 0.89, 19.77], [1.59, 5.16, 19.77], [2.85, 6.94, 21.04], [0.0, 7.18, 21.04], [0.0, 1.01, 21.2], [2.85, 5.04, 21.2], [2.85, 3.14, 21.36], [0.0, 2.91, 21.36], [0.0, 6.04, 22.61], [2.85, 0.01, 22.62], [4.28, 3.03, 22.63], [1.43, 3.03, 22.63], [1.27, 1.12, 22.62], [1.59, 4.93, 22.62], [4.12, 4.93, 22.62], [4.44, 1.12, 22.62], [0.0, 2.91, 23.89], [2.85, 3.14, 23.89], [2.85, 5.03, 24.05], [5.7, 1.01, 24.03], [0.0, 7.16, 24.2], [2.85, 6.94, 24.2], [2.85, 2.07, 25.52], [0.0, 4.03, 25.5], [1.43, 7.05, 25.44], [4.28, 7.05, 25.44], [4.12, 5.19, 25.47], [4.4, 0.86, 25.42], [1.3, 0.86, 25.42], [1.59, 5.19, 25.47], [2.85, 7.01, 26.78], [2.85, 5.04, 26.9], [2.85, 3.24, 27.01], [2.86, 3.17, 50.92], [2.86, 4.91, 50.67], [2.85, 6.69, 50.8], [4.18, 7.18, 49.36], [1.53, 7.18, 49.36], [0.0, 4.14, 48.95], [2.85, 2.12, 49.4], [4.33, 1.04, 49.28], [4.25, 5.1, 49.29], [1.38, 1.04, 49.28], [1.46, 5.1, 49.29], [0.0, 7.12, 47.99], [2.85, 6.97, 47.86], [0.0, 1.01, 47.98], [2.85, 5.09, 47.75], [0.0, 2.93, 47.69], [2.86, 3.19, 47.79], [1.45, 3.0, 46.33], [4.26, 3.0, 46.33], [2.86, 8.0, 46.32], [0.0, 6.23, 46.35], [1.48, 5.07, 46.33], [1.33, 0.98, 46.33], [4.23, 5.07, 46.33], [4.38, 0.98, 46.33], [2.86, 3.16, 44.93], [0.0, 2.91, 44.93], [2.86, 5.05, 44.84], [0.0, 1.02, 44.84], [2.86, 6.94, 44.76], [0.0, 7.19, 44.76], [4.28, 7.07, 43.34], [1.43, 7.07, 43.34], [0.0, 3.87, 43.34], [2.85, 2.2, 43.34], [4.33, 1.05, 43.34], [4.23, 5.02, 43.34], [1.38, 1.05, 43.34], [1.48, 5.02, 43.34], [0.0, 7.2, 41.93], [2.86, 6.94, 41.93], [0.0, 1.02, 41.84], [2.86, 5.05, 41.84], [0.0, 2.91, 41.76], [2.86, 3.16, 41.76], [1.43, 3.04, 40.34], [4.28, 3.04, 40.34], [2.86, 7.91, 40.35], [0.0, 6.23, 40.34], [1.48, 5.08, 40.34], [1.38, 0.99, 40.34], [4.23, 5.08, 40.34], [4.33, 0.99, 40.34], [2.86, 3.16, 38.93], [0.0, 2.91, 38.93], [2.86, 5.05, 38.85], [0.0, 1.02, 38.85], [2.86, 6.94, 38.76], [0.0, 7.19, 38.76], [4.28, 7.07, 37.35], [1.43, 7.07, 37.35], [0.0, 3.87, 37.35], [2.85, 2.2, 37.34], [4.33, 1.05, 37.35], [4.23, 5.02, 37.35], [1.38, 1.05, 37.35], [1.48, 5.02, 37.35], [0.0, 7.2, 35.93], [2.86, 6.94, 35.93], [0.0, 1.02, 35.85], [2.86, 5.05, 35.85], [0.0, 2.91, 35.76], [2.86, 3.16, 35.76], [1.43, 3.04, 34.35], [4.28, 3.04, 34.35], [2.86, 7.91, 34.35], [0.0, 6.23, 34.35], [1.48, 5.08, 34.35], [1.38, 0.99, 34.35], [4.23, 5.08, 34.35], [4.33, 0.99, 34.35], [2.86, 3.16, 32.93], [0.0, 2.91, 32.93], [2.86, 5.05, 32.85], [0.0, 1.02, 32.85], [2.86, 6.94, 32.76], [0.0, 7.19, 32.76], [4.28, 7.07, 31.34], [1.43, 7.07, 31.34], [0.0, 3.94, 31.38], [2.86, 2.13, 31.38], [4.36, 1.03, 31.36], [4.2, 5.04, 31.35], [1.35, 1.03, 31.36], [1.51, 5.04, 31.35], [0.0, 7.15, 29.91], [2.85, 6.98, 29.93], [0.0, 1.03, 29.87], [2.85, 5.05, 29.86], [0.0, 2.96, 29.82], [2.85, 3.13, 29.82], [1.44, 3.04, 28.37], [4.27, 3.04, 28.37], [2.85, 7.99, 28.39], [0.0, 6.12, 28.39], [1.55, 5.11, 28.34], [1.34, 0.98, 28.38], [4.16, 5.11, 28.34], [4.37, 0.98, 28.38], [0.0, 2.9, 27.02], [0.0, 1.04, 26.89], [0.0, 7.08, 26.77]], "relaxed_positions_A": [[2.86, 3.46, 6.68], [2.85, 5.05, 7.21], [2.85, 6.87, 7.16], [2.85, 2.07, 7.98], [5.7, 4.15, 8.57], [1.57, 7.18, 8.5], [4.14, 7.18, 8.51], [4.18, 5.24, 8.44], [4.33, 0.87, 8.43], [1.37, 0.87, 8.43], [1.53, 5.24, 8.44], [2.85, 6.91, 9.78], [0.0, 7.14, 9.49], [0.0, 1.06, 9.63], [2.85, 5.02, 9.9], [2.85, 3.17, 9.94], [5.7, 2.91, 9.94], [0.0, 6.1, 11.21], [2.85, 0.09, 11.28], [4.26, 2.99, 11.21], [1.44, 2.99, 11.21], [1.24, 1.12, 11.22], [1.56, 4.93, 11.24], [4.14, 4.93, 11.25], [4.46, 1.12, 11.22], [0.0, 2.91, 12.48], [2.85, 3.14, 12.48], [2.85, 5.04, 12.64], [0.0, 1.01, 12.64], [0.0, 7.18, 12.81], [2.85, 6.94, 12.81], [2.85, 2.02, 14.07], [0.0, 4.03, 14.07], [1.43, 7.06, 14.07], [4.28, 7.06, 14.07], [4.12, 5.16, 14.07], [4.44, 0.89, 14.07], [1.26, 0.89, 14.07], [1.59, 5.16, 14.07], [2.85, 6.94, 15.33], [0.0, 7.18, 15.33], [0.0, 1.01, 15.5], [2.85, 5.04, 15.5], [2.85, 3.14, 15.66], [0.0, 2.91, 15.66], [0.0, 6.05, 16.92], [2.85, 8.07, 16.92], [4.28, 3.03, 16.92], [1.43, 3.03, 16.92], [1.26, 1.12, 16.92], [1.59, 4.93, 16.92], [4.12, 4.93, 16.92], [4.44, 1.12, 16.92], [0.0, 2.91, 18.18], [2.85, 3.14, 18.18], [2.85, 5.04, 18.35], [0.0, 1.01, 18.35], [0.0, 7.18, 18.51], [2.85, 6.94, 18.51], [2.85, 2.02, 19.77], [0.0, 4.03, 19.77], [1.43, 7.06, 19.77], [4.28, 7.06, 19.77], [4.12, 5.16, 19.77], [4.44, 0.89, 19.77], [1.26, 0.89, 19.77], [1.59, 5.16, 19.77], [2.85, 6.94, 21.04], [0.0, 7.18, 21.04], [0.0, 1.01, 21.2], [2.85, 5.04, 21.2], [2.85, 3.14, 21.36], [0.0, 2.91, 21.36], [0.0, 6.04, 22.62], [2.85, 0.0, 22.63], [4.28, 3.02, 22.63], [1.43, 3.02, 22.63], [1.26, 1.12, 22.61], [1.59, 4.92, 22.62], [4.12, 4.92, 22.62], [4.44, 1.12, 22.61], [0.0, 2.91, 23.89], [2.85, 3.14, 23.89], [2.85, 5.03, 24.05], [5.71, 1.0, 24.04], [0.0, 7.16, 24.21], [2.85, 6.93, 24.2], [2.85, 2.05, 25.52], [0.0, 4.05, 25.49], [1.43, 7.05, 25.45], [4.28, 7.05, 25.45], [4.11, 5.18, 25.47], [4.4, 0.86, 25.4], [1.31, 0.86, 25.4], [1.59, 5.18, 25.47], [2.85, 6.99, 26.76], [2.85, 5.04, 26.9], [2.85, 3.22, 27.03], [2.86, 3.17, 50.97], [2.85, 4.91, 50.72], [2.85, 6.69, 50.85], [4.17, 7.18, 49.41], [1.53, 7.18, 49.41], [-0.0, 4.14, 49.0], [2.85, 2.12, 49.45], [4.32, 1.04, 49.33], [4.25, 5.1, 49.34], [1.38, 1.04, 49.33], [1.46, 5.09, 49.34], [0.0, 7.12, 48.05], [2.85, 6.97, 47.91], [0.0, 1.01, 48.03], [2.85, 5.08, 47.8], [0.0, 2.92, 47.74], [2.85, 3.19, 47.84], [1.45, 3.0, 46.38], [4.26, 3.0, 46.38], [2.85, 8.0, 46.37], [0.0, 6.23, 46.4], [1.48, 5.07, 46.38], [1.33, 0.98, 46.38], [4.23, 5.07, 46.38], [4.38, 0.98, 46.38], [2.85, 3.16, 44.98], [0.0, 2.91, 44.98], [2.85, 5.05, 44.89], [0.0, 1.02, 44.89], [2.86, 6.94, 44.81], [0.0, 7.19, 44.81], [4.28, 7.07, 43.39], [1.43, 7.07, 43.39], [0.0, 3.87, 43.4], [2.85, 2.2, 43.39], [4.33, 1.05, 43.39], [4.23, 5.02, 43.39], [1.38, 1.05, 43.39], [1.48, 5.02, 43.39], [0.0, 7.19, 41.98], [2.85, 6.94, 41.98], [0.0, 1.02, 41.9], [2.85, 5.05, 41.89], [0.0, 2.91, 41.81], [2.85, 3.16, 41.81], [1.43, 3.03, 40.4], [4.28, 3.03, 40.4], [2.85, 7.91, 40.4], [0.0, 6.23, 40.39], [1.48, 5.08, 40.4], [1.38, 0.98, 40.4], [4.23, 5.08, 40.4], [4.33, 0.98, 40.39], [2.85, 3.16, 38.98], [0.0, 2.91, 38.98], [2.85, 5.05, 38.9], [0.0, 1.02, 38.9], [2.86, 6.94, 38.81], [0.0, 7.19, 38.81], [4.28, 7.07, 37.4], [1.43, 7.07, 37.4], [0.0, 3.87, 37.4], [2.85, 2.2, 37.4], [4.33, 1.05, 37.4], [4.23, 5.02, 37.4], [1.38, 1.05, 37.4], [1.48, 5.02, 37.4], [0.0, 7.19, 35.98], [2.85, 6.94, 35.98], [0.0, 1.02, 35.9], [2.85, 5.05, 35.9], [0.0, 2.91, 35.81], [2.85, 3.16, 35.81], [1.43, 3.03, 34.4], [4.28, 3.03, 34.4], [2.85, 7.91, 34.4], [0.0, 6.23, 34.4], [1.48, 5.08, 34.4], [1.38, 0.98, 34.4], [4.23, 5.08, 34.4], [4.33, 0.98, 34.4], [2.85, 3.16, 32.98], [0.0, 2.91, 32.98], [2.85, 5.05, 32.9], [0.0, 1.02, 32.9], [2.86, 6.94, 32.82], [0.0, 7.19, 32.81], [4.28, 7.07, 31.38], [1.43, 7.07, 31.38], [0.0, 3.97, 31.43], [2.85, 2.1, 31.43], [4.35, 1.01, 31.39], [4.21, 5.06, 31.38], [1.36, 1.01, 31.39], [1.5, 5.06, 31.38], [0.0, 7.12, 29.94], [2.85, 7.01, 29.96], [0.0, 1.03, 29.91], [2.85, 5.04, 29.88], [0.0, 2.99, 29.85], [2.85, 3.09, 29.86], [1.44, 3.04, 28.42], [4.27, 3.04, 28.42], [2.85, 8.0, 28.41], [0.0, 6.1, 28.38], [1.56, 5.08, 28.33], [1.35, 1.0, 28.4], [4.14, 5.08, 28.33], [4.36, 1.0, 28.4], [0.0, 2.97, 27.03], [0.0, 1.09, 26.93], [0.0, 7.07, 26.75]], "largest_force_eV_per_A": 0.064}, "notes_on_the_results": {"warnings": ["The slab of CoAl₂O₄ carries a field, by which its levels are put 0.39 eV higher at the interface than in its middle. The values are less sure for that.", "Alone, the slab of CoAl₂O₄ has states deep in its gap, as a face that isn't fully reconstructed does. Its bare levels, the dipole and the work may therefore be far from a real surface's, and so may the line-up where the crystals hardly bond.", "NiFe₂O₄'s bare levels, and so the dipole, are those of its partly filled plane, and may be far from a real surface's. So may the line-up, where the crystals hardly bond."]}, "run_times": ["structure search with the learned potential PET-MAD and D3 (210 atoms): 647 s on 16 vCPUs (AMD EPYC).", "r²SCAN+rVV10 potentials and edges of a bulk crystal in our DFT code, 2 runs (14 atoms): 10 to 14 s each on 16 vCPUs (AMD EPYC).", "HSE06 band edges of a bulk crystal in our DFT code, 2 runs (14 atoms): 34 to 35 s each on 16 vCPUs (AMD EPYC).", "r²SCAN+rVV10 relaxation of a slab in our DFT code, 3 runs (98 to 210 atoms): 341 to 3,135 s each on 16 vCPUs (AMD EPYC, Intel Xeon).", "r²SCAN+rVV10 single point of a slab in our DFT code (210 atoms): 936 s on 60 vCPUs (Intel Xeon).", "r²SCAN+rVV10 single point of a slab in our DFT code, 2 runs (98 to 112 atoms): 140 to 537 s each on 16 vCPUs (AMD EPYC, Intel Xeon)."]}